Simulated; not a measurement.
{"property": "local vibrational modes of a defect", "host": "silicon", "formula": "Si", "defect": "S on a site of Si paired with Sb on a site of Si", "symbol": "S_Si–Sb_Si", "charge": "+1", "space_group_of_the_host": "Fd-3m", "series": ["Local modes of S on a site of Si paired with another defect, in silicon", "Local modes of S_Si–Sb_Si in silicon, by charge", "Local modes of S_Si–Sb_Si(+1) across hosts"], "method": "Every value is calculated by DFT, and not measured, in the plane-wave PAW program VASP 6.6.1, and is in the meta-GGA r²SCAN unless it's under another method's name. The cell has 216 sites, on the lattice of r²SCAN in our DFT code, with one mean-value k-point, a cutoff of 500 eV and the PAW files S_GW, Sb_GW and Si. Its charge has a uniform background, and its forces no correction for that. Each run began with a rough one in PBEsol, from neutral atoms, whose mismatch in charge can set off a BRMIX warning there. The form and spin that it starts from were the lowest at this charge in HSE06, in a search of many sites, shapes and spins in our DFT code, on an earlier build, in which this charge is stable for some Fermi levels. That leaves out states whose carrier spreads into the host's bands. Such a search misses a lower form in about 4% of cases. r²SCAN relaxed that start, and moved the light atom (S#1) by ±0.02 Å along three axes. The other force constants began as the perfect supercell's in r²SCAN, with guessed springs for new bonds. Those that a local mode needs were then calculated, by further moves along it, until at least 95% of it lay along calculated moves. That analysis is by our own code. To compare methods, r²SCAN, the screened hybrid HSE06 and the GGAs PBEsol and RPBE were each set to relax the defect in a cell of 64 sites with one k-point, and to move one light atom there along its stiffest axis. All keep that one lattice. Each method's own would change its values. There is no dispersion term, spin–orbit coupling, temperature or zero-point expansion of the lattice.", "lab_check": "For modes of heavier atoms, r²SCAN passed a check against 45 measured lines in semiconductors, with none in an oxide. It found no mode for one. Its harmonic values of the rest were 2.0% off on average and 9% at worst, and its changes between defects in one host were 8% off, with the right sign in 269 of the 270 that were over 3%. HSE06 was about 2% off, and PBEsol and RPBE 3 to 4% too low. Over both H and heavier atoms, 45 isotope shifts were 4.6% off. Most of the measured lines were read in abstracts, reviews and tables, and no mode in a gap of the host's bands was among them.", "known_error": "In four defects in silicon, a 2×2×2 k-mesh changed the local modes in this cell by at most 1.3%. But it changed the two of H beside Pt by 6% and 25%, and H beside Ag didn't converge on it, so a defect with a deep level and a soft bond can be much further off. Harder PAW files at 950 eV changed 115 defects' modes by 0.5% on average and 7% at most. Moving every atom changed three defects' by at most 0.2%. A mode near a band's edge can count as local in one cell and not in another, and one can be missed if it's weakly localised, above all in a gap, or if it lies mostly on a displaced neighbour. Under 1,000 cm⁻¹ HSE06's values, which come from its forces, are now and then rough. ", "definitions": "A local mode here lies outside the perfect crystal's phonon bands (over 1% above their top, or in a gap and 2.5% clear of them), and has at least 30% of its kinetic energy on the light atoms and their neighbours. The defect's other atoms may have modes of their own, which are given apart, and only where they were calculated and lie over 2% above the bands. The point group is that of the atoms within about 3 Å of the defect, to 0.05 Å. Modes that it makes degenerate are given as one, at their mean, since the cell's shape and its k-points can split them, and can lower the point group too. Wavenumbers are harmonic unless they're called anharmonic, and are for each element's commonest isotope. Whether a mode shows in infrared absorption or Raman scattering isn't calculated. A light atom's force constants and own wavenumbers are with every other atom held, along its three principal axes, and aren't lines of a spectrum. Its quartiles are those of the wavenumbers among which its kinetic energy along that axis is shared once all atoms move. Inside the host's bands these are rough, since they rest mostly on the perfect crystal's force constants, and are no sharp lines. A small v is a vacancy.", "structure_in_r²SCAN": {"shape": "One S lies between the sites, with 3 Si at 2.29 Å. One Sb lies on a 4-fold site of Si, with 3 Si at 2.55 Å and 1 S at 3.22 Å. Those two atoms are 3.22 Å apart.", "point_group": "C3v", "atoms_Å": {"S#1": "0.000 0.000 0.000", "Si#2": "1.915 0.883 0.884", "Si#3": "-0.884 0.883 -1.915", "Si#4": "-0.883 -1.920 0.884", "Sb#5": "1.854 -1.866 -1.852"}, "largest_force_left_eV/Å": 0.005}, "electrons_in_r²SCAN": {"net_spin_μB": 0, "least_gap_within_one_spin_at_the_k_point_eV": 0.99, "energies_of_other_net_spins_above_it_unrelaxed_with_64_sites_and_one_k_point_eV": {"2 μB": 1.07}}, "top_of_the_host's_phonon_bands_in_r²SCAN": "519 cm⁻¹, from the force constants of a perfect cell of 216 sites.", "local_modes": "In r²SCAN none was found about S#1, whose motion is shared among the host's own modes, or only weakly localised.", "light_atoms_in_r²SCAN": [{"atom": "S#1", "neighbours_Å": {"Si#2": 2.287, "Si#3": 2.287, "Si#4": 2.29}, "principal_axes": [{"axis": "0.71 0.00 0.71", "force_constant_eV/Å²": 11.0, "own_wavenumber_cm⁻¹": 306, "quartiles_cm⁻¹": [210, 310, 360]}, {"axis": "-0.40 -0.83 0.40", "force_constant_eV/Å²": 10.8, "own_wavenumber_cm⁻¹": 304, "quartiles_cm⁻¹": [210, 300, 360]}, {"axis": "-0.58 0.56 0.58", "force_constant_eV/Å²": 3.25, "own_wavenumber_cm⁻¹": 166, "quartiles_cm⁻¹": [160, 170, 180]}]}], "own_wavenumber_of_S#1_along_its_stiffest_axis": {"by_method_with_64_sites_and_one_k_point_cm⁻¹": {"r²SCAN": 310, "HSE06": 319, "PBEsol": 295, "RPBE": 298}, "methods'_range_as_%_of_their_mean": 7.9}, "bonds_by_method_with_64_sites_and_one_k_point_Å": {"mean from S#1 to Si#2, Si#3 and Si#4": {"r²SCAN": 2.289, "HSE06": 2.287, "PBEsol": 2.298, "RPBE": 2.302}}, "host_crystal": {"primitive_cell_Å": ["0.0000 2.7221 -2.7221", "-2.7221 -2.7221 0.0000", "0.0000 2.7221 2.7221"], "supercell_matrices": {"216 sites": [[-3, -6, -3], [-3, 0, 3], [-3, 0, -3]], "64 sites": [[-2, -4, -2], [-2, 0, 2], [-2, 0, -2]]}}, "run_times": ["r²SCAN relaxation, force constants and local modes, in VASP, in the main cell (216 atoms): 2,362 s on 32 vCPUs (AMD EPYC).", "r²SCAN relaxation and displacements, in VASP, in the small cell (64 atoms): 218 s on 16 vCPUs (Intel Xeon).", "HSE06 relaxation and displacements, in VASP, in the small cell (64 atoms): 649 s on 16 vCPUs (AMD EPYC).", "PBEsol relaxation and displacements, in VASP, in the small cell (64 atoms): 99 s on 16 vCPUs (AMD EPYC).", "RPBE relaxation and displacements, in VASP, in the small cell (64 atoms): 111 s on 16 vCPUs (AMD EPYC).", "r²SCAN single point at another spin, in VASP, in the small cell (64 atoms): 56 s on 16 vCPUs (AMD EPYC)."]}